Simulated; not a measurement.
{"series": "Co at the grain boundaries of W (bcc)", "what_changes": "the boundary", "about": "These values are gathered from the members' own records, and the series may have further members that aren't given here. A pair of members is compared in the methods that have both. The methods disagree on it if two put it in opposite orders, each by more than any stated margin, and it's otherwise too close to tell if one is within that margin. Signs are counted likewise. A percentage is null where the mean size is within the margin. Agreement between methods doesn't show that they're right.", "quantities": [{"quantity": "segregation energy, in eV: the guest's lowest form at the boundary less its lowest in the bulk, so negative where it's bound", "methods_and_checks": ["r²SCAN relaxations, from a learned potential's search, with the other methods as single points on those structures, scaled to their own lattices. They're at 0 K, with one guest in a small periodic cell. In our tests on 14 cases in metals, twice the area moved the lowest segregation energy by 0.04 eV on average (6% of the mean size, and at most 0.20 eV), and the change in the work of separation by 0.05 eV on average (5% of the mean size, and at most 0.39 eV). Harder searches on other potentials found a form over 0.05 eV lower, in the bulk or at the boundary, in none of 40 random cases, and on the faces in 1 of 40. This sort missed its lab check, of segregation energies in metals. Differences between guests' enthalpies in one metal were off by 0.43 eV, or 139% of their measured size. The median of three of our higher-energy boundaries stood for a polycrystal. Ours is the lowest site's energy at 0 K, while a measurement is made hot, and averages over many sites."], "members": [{"member": "Σ7 (321)[-111] symmetric tilt boundary", "r²SCAN": -1.01, "PBEsol": -1.36, "RPBE": -1.12}, {"member": "Σ3 (111)[1-10] symmetric tilt boundary", "r²SCAN": -1.55, "PBEsol": -1.93, "RPBE": -1.65}, {"member": "Σ9 (114)[1-10] symmetric tilt boundary", "r²SCAN": -1.3, "PBEsol": -1.68, "RPBE": -1.4}], "agreement": {"margin": 0.05, "PBEsol against r²SCAN": {"on_each_member's_sign": {"agree": 3, "disagree": 0}, "on_each_pair's_order": {"agree": 3, "disagree": 0}, "mean_difference": -0.37, "mean_absolute_difference_as_percent_of_the_mean_size": 28.8, "mean_absolute_difference_in_changes_between_members_as_percent_of_their_mean_size": 5.6}, "RPBE against r²SCAN": {"on_each_member's_sign": {"agree": 3, "disagree": 0}, "on_each_pair's_order": {"agree": 3, "disagree": 0}, "mean_difference": -0.103, "mean_absolute_difference_as_percent_of_the_mean_size": 8.0, "mean_absolute_difference_in_changes_between_members_as_percent_of_their_mean_size": 1.9}}}, {"quantity": "change in the ideal work of separation, in eV for each guest, when the boundary is parted into two free faces, with the guest in its lowest form on or just under either face", "methods_and_checks": ["r²SCAN relaxations, from a learned potential's search, with the other methods as single points on those structures, scaled to their own lattices. They're at 0 K, with one guest in a small periodic cell. In our tests on 14 cases in metals, twice the area moved the lowest segregation energy by 0.04 eV on average (6% of the mean size, and at most 0.20 eV), and the change in the work of separation by 0.05 eV on average (5% of the mean size, and at most 0.39 eV). Harder searches on other potentials found a form over 0.05 eV lower, in the bulk or at the boundary, in none of 40 random cases, and on the faces in 1 of 40. This sort passed its lab check, of the sign of a guest's effect on cohesion in metals. Most of those measurements are loose, and the size of the change is unchecked."], "members": [{"member": "Σ7 (321)[-111] symmetric tilt boundary", "r²SCAN": -0.18, "PBEsol": 0.02, "RPBE": -0.14}, {"member": "Σ3 (111)[1-10] symmetric tilt boundary", "r²SCAN": 0.23, "PBEsol": 0.57, "RPBE": 0.31}, {"member": "Σ9 (114)[1-10] symmetric tilt boundary", "r²SCAN": -0.36, "PBEsol": 0.0, "RPBE": -0.24}], "agreement": {"margin": 0.05, "PBEsol against r²SCAN": {"on_each_member's_sign": {"agree": 1, "disagree": 0, "too_close_to_tell": 2}, "on_each_pair's_order": {"agree": 2, "disagree": 0, "too_close_to_tell": 1}, "mean_difference": 0.3, "mean_absolute_difference_as_percent_of_the_mean_size": 116.9, "mean_absolute_difference_in_changes_between_members_as_percent_of_their_mean_size": 27.1}, "RPBE against r²SCAN": {"on_each_member's_sign": {"agree": 3, "disagree": 0}, "on_each_pair's_order": {"agree": 3, "disagree": 0}, "mean_difference": 0.08, "mean_absolute_difference_as_percent_of_the_mean_size": 31.2, "mean_absolute_difference_in_changes_between_members_as_percent_of_their_mean_size": 13.6}}}]}